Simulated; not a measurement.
{"material": "F-43m GaAs(110) on I-42d CuGaSe₂(110)", "family": "junctions of semiconductors and insulators", "design": {"substrate": "CuGaSe2", "film": "GaAs", "fit": 1}, "method": "One abrupt interface between two stoichiometric slabs in vacuum, at 0 K, with the film strained to the substrate. Indices are on the axes of each space group's standard setting. Each crystal was relaxed beforehand in r²SCAN+rVV10 in VASP. The learned potential PET-MAD ranked its faces and endings, and with D3 chose the arrangement, and but for magnetic metals and some other magnets set the film's thinning and inner displacements and each slab's far face, which DFT holds as they are. r²SCAN+rVV10 in our DFT code (PAW, 480 eV, dipole correction) relaxed up to 6 Å on each side of the interface, and the same atoms of each slab alone, for up to three pairs of endings. The values are those of the pair with the highest work of separation less the cost of its two cuts, which is the potential's less what the bare slabs gain in DFT. Band edges are those of the unstrained bulk crystals in HSE06, plus any spin–orbit shift from r²SCAN in VASP, lined up by the atoms' potentials in each slab's middle, and followed to the interface along any field there.", "check_against_measurements": {"summary": "The valence offsets were compared with published measurements on 103 pairs, whatever face was measured, and the conduction offsets on 40, many of them derived from measured gaps. They were 0.91 and 0.93 eV off (root mean square). Half of the valence offsets were within 0.38 eV, but 19 missed by over 1 eV, and the worst by 3.9 eV. Sorted afterwards, those with a face that is said to be made neutral by a partly filled plane, or with a warning of a field, did no better than predicting no change, and those with a gap of over 6 eV were about 1.2 eV off. The work and the dipole are unchecked. About a fifth of the library was added after this comparison: most of its magnets, ordered alloys and semimetals, every crystal of over 24 atoms, and those with Pr, Nd or a noble gas.", "properties": {"valence offset": {"bar": "missed, with a mean error in a change of 0.92 eV, against a bar of 0.35 and 1.76 for predicting no change", "least_change_taken_as_resolved": "0.95 eV"}, "conduction offset": {"bar": "missed, with a mean error in a change of 0.70 eV, against a bar of 0.35 and 1.42 for predicting no change", "least_change_taken_as_resolved": "0.95 eV"}}}, "known_limit": "Our DFT code often warns that a k-mesh, which is shifted off Γ, lacks the crystal's symmetry. For 107 bulk crystals with that warning, the HSE06 gaps were within 0.1 eV of VASP's. Its effect on the slabs is untested.", "warnings": ["Nothing tests how far the two crystals would react in time, or whether this interface could be grown. Other faces, endings or oxygen contents can give very different values."], "substrate": {"formula": "CuGaSe2", "space_group": "I-42d", "lattice_lengths_A": [5.594, 5.594, 11.04], "face": "(110)", "cells_in_the_ending": 1, "outer_planes_before_relaxing": "CuGaSe₂, CuGaSe₂ at 2.0 Å", "on_the_relaxed_bare_face": "each element's outermost atom lies at a depth of 0.0 Å for Se, 0.9 Å for Ga and 0.9 Å for Cu", "hse06_gap_eV": 1.36, "r2scan_rvv10_gap_without_spin_orbit_coupling_eV": 0.59, "spin_orbit_coupling_included": true, "bare_ionisation_energy_eV": 5.59, "bare_electron_affinity_eV": 4.23}, "film": {"formula": "GaAs", "space_group": "F-43m", "lattice_lengths_A": [5.65, 5.65, 5.65], "face": "(110)", "cells_in_the_ending": 1, "outer_planes_before_relaxing": "GaAs, GaAs at 2.0 Å", "on_the_relaxed_bare_face": "each element's outermost atom lies at a depth of 0.0 Å for As and 0.7 Å for Ga", "note": "The lattice lengths are the unstrained crystal's, and the bare levels the strained film's.", "hse06_gap_eV": 1.31, "r2scan_rvv10_gap_without_spin_orbit_coupling_eV": 1.02, "spin_orbit_coupling_included": true, "bare_ionisation_energy_eV": 5.13, "bare_electron_affinity_eV": 3.82}, "fit": "2 cells of GaAs(110) on 1 of CuGaSe₂(110), with [1-12] along [1-11], in 43.7 Å² and 96 atoms; the film is strained by −1.0% and −2.3% in the plane and +1.1% along its normal", "values": {"valence_offset_eV": 0.35, "conduction_offset_eV": 0.29, "work_of_separation_J_per_m2": 1.36, "shortest_distance_across_A": 2.33, "interface_dipole_eV": -0.12, "alignment": "staggered (type II), with the lower conduction edge in CuGaSe₂ and the higher valence edge in GaAs"}, "standard_errors": {}, "definitions": {"valence_offset_eV": "The film's valence edge less the substrate's.", "conduction_offset_eV": "The film's conduction edge less the substrate's.", "work_of_separation_J_per_m2": "The energy to part the interface into two relaxed slabs, with the film still strained.", "shortest_distance_across_A": "The shortest distance between an atom of the substrate and one of the film.", "interface_dipole_eV": "How far joining raises the film's levels against the substrate's, from where a common vacuum level puts them."}, "search": ["the learned potential PET-MAD, with D3's dispersion, relaxed 32 placings, and has a work of separation of 1.31 J/m² for this one", "CuGaSe₂ ends, before relaxing and in one cell of its face, in CuGaSe₂, CuGaSe₂ at 2.0 Å", "GaAs ends, before relaxing and in one cell of its face, in GaAs, GaAs at 2.0 Å"], "other_endings": [], "bonding": "shortest distance across 2.33 Å (As–Cu, the film's atom first); contacts within 1.17 times their covalent radii and 0.7 Å of both atoms' shortest: As–Cu 2.3 per nm² at 2.33 Å, As–Ga 2.3 per nm² at 2.42 Å, Ga–Se 4.6 per nm² at 2.45–2.53 Å", "structure": {"cell_A": [[6.791, 0.0, 0.0], [-2.183, 6.431, 0.0], [0.0, 0.0, 60.48]], "symbols": "Se Cu Ga Se Se Cu Ga Se Se Cu Ga Se Se Cu Ga Se Se Cu Ga Se Se Cu Ga Se Se Cu Ga Se Se Cu Ga Se Se Cu Ga Se Se Cu Ga Se Se Cu Ga Se Se Cu Ga Se Ga As Ga As Ga As Ga As Ga As Ga As Ga As Ga As Ga As Ga As Ga As Ga As Ga As Ga As Ga As Ga As Ga As Ga As Ga As Ga As Ga As Ga As Ga As Ga As", "substrate_atoms": 48, "positions_from_the_learned_potential_A": [[-1.15, 5.7, 7.29], [5.3, 3.41, 7.9], [3.08, 0.39, 7.87], [3.39, 2.47, 6.95], [0.1, 2.42, 9.31], [2.5, 3.03, 9.09], [6.72, 0.0, 9.29], [2.31, 5.52, 9.3], [3.44, 2.4, 11.24], [1.21, 6.42, 11.25], [-1.07, 3.23, 11.26], [-1.07, 5.65, 11.28], [2.34, 5.64, 13.23], [6.79, 0.0, 13.24], [2.3, 3.22, 13.24], [0.02, 2.4, 13.26], [-1.07, 5.61, 15.2], [5.7, 3.22, 15.22], [3.4, 0.0, 15.22], [3.43, 2.42, 15.23], [0.04, 2.42, 17.18], [2.3, 3.22, 17.2], [6.79, 0.0, 17.2], [2.33, 5.61, 17.21], [3.42, 2.4, 19.16], [3.4, 0.0, 19.17], [5.7, 3.22, 19.17], [-1.05, 5.64, 19.19], [2.34, 5.64, 21.14], [6.79, 0.0, 21.15], [2.3, 3.22, 21.15], [0.02, 2.4, 21.17], [-1.07, 5.61, 23.12], [5.7, 3.22, 23.13], [3.4, 0.0, 23.13], [3.43, 2.42, 23.15], [0.04, 2.42, 25.1], [2.3, 3.21, 25.1], [4.6, 6.43, 25.09], [2.32, 5.61, 25.12], [3.41, 2.4, 27.07], [1.22, 6.43, 27.08], [5.67, 3.23, 27.07], [-1.05, 5.65, 27.07], [2.34, 5.63, 29.03], [4.61, 6.36, 29.06], [2.41, 3.23, 29.13], [0.08, 2.35, 29.04], [2.08, 3.37, 52.84], [2.27, 5.67, 53.53], [1.34, 6.34, 51.34], [3.53, 2.33, 51.22], [2.4, 3.14, 49.21], [2.41, 5.56, 49.25], [1.33, 6.34, 47.21], [3.53, 2.33, 47.21], [2.42, 3.13, 45.19], [2.44, 5.55, 45.19], [1.33, 6.34, 43.17], [3.53, 2.33, 43.17], [2.42, 3.13, 41.15], [2.44, 5.55, 41.15], [1.33, 6.34, 39.13], [3.53, 2.33, 39.13], [2.42, 3.13, 37.11], [2.44, 5.55, 37.11], [1.32, 6.34, 35.09], [3.53, 2.33, 35.09], [2.41, 3.14, 33.09], [2.45, 5.55, 33.08], [1.24, 6.3, 31.12], [3.52, 2.32, 31.07], [6.56, 0.15, 52.84], [-0.04, 2.45, 53.53], [-0.96, 3.12, 51.34], [-0.96, 5.55, 51.22], [-2.08, 6.35, 49.21], [0.11, 2.35, 49.25], [-0.98, 3.13, 47.21], [-0.96, 5.55, 47.21], [-2.07, 6.34, 45.19], [0.13, 2.33, 45.19], [-0.98, 3.13, 43.17], [-0.96, 5.55, 43.17], [-2.07, 6.34, 41.15], [0.13, 2.33, 41.15], [-0.98, 3.13, 39.13], [-0.96, 5.55, 39.13], [-2.07, 6.34, 37.11], [0.13, 2.33, 37.11], [-0.98, 3.13, 35.09], [-0.96, 5.55, 35.1], [-2.04, 6.32, 33.05], [0.13, 2.32, 33.07], [-1.02, 3.25, 31.14], [-1.05, 5.63, 30.96]], "relaxed_positions_A": [[-1.15, 5.7, 7.29], [5.3, 3.41, 7.9], [3.08, 0.39, 7.87], [3.39, 2.47, 6.95], [0.1, 2.42, 9.31], [2.5, 3.03, 9.09], [6.72, 0.0, 9.29], [2.31, 5.52, 9.3], [3.44, 2.4, 11.24], [1.21, 6.42, 11.25], [-1.07, 3.23, 11.26], [-1.07, 5.65, 11.28], [2.34, 5.64, 13.23], [6.79, 0.0, 13.24], [2.3, 3.22, 13.24], [0.02, 2.4, 13.26], [-1.07, 5.61, 15.2], [5.7, 3.22, 15.22], [3.4, 0.0, 15.22], [3.43, 2.42, 15.23], [0.04, 2.42, 17.18], [2.3, 3.22, 17.2], [6.79, 0.0, 17.2], [2.33, 5.61, 17.21], [3.42, 2.4, 19.16], [3.4, 0.0, 19.17], [5.7, 3.22, 19.17], [-1.05, 5.64, 19.19], [2.34, 5.64, 21.14], [6.79, 0.0, 21.15], [2.3, 3.22, 21.15], [0.02, 2.4, 21.17], [-1.07, 5.61, 23.12], [5.7, 3.22, 23.13], [3.4, 0.0, 23.13], [3.43, 2.42, 23.15], [0.04, 2.42, 25.1], [2.3, 3.21, 25.1], [4.6, 6.43, 25.09], [2.32, 5.61, 25.12], [3.41, 2.4, 27.07], [1.22, 6.43, 27.08], [5.67, 3.23, 27.07], [-1.05, 5.65, 27.07], [2.34, 5.63, 29.03], [4.61, 6.36, 29.06], [2.41, 3.23, 29.13], [0.08, 2.35, 29.04], [2.08, 3.37, 52.84], [2.27, 5.67, 53.53], [1.34, 6.34, 51.34], [3.53, 2.33, 51.22], [2.4, 3.14, 49.21], [2.41, 5.56, 49.25], [1.33, 6.34, 47.21], [3.53, 2.33, 47.21], [2.42, 3.13, 45.19], [2.44, 5.55, 45.19], [1.33, 6.34, 43.17], [3.53, 2.33, 43.17], [2.42, 3.13, 41.15], [2.44, 5.55, 41.15], [1.33, 6.34, 39.13], [3.53, 2.33, 39.13], [2.42, 3.13, 37.11], [2.44, 5.55, 37.11], [1.32, 6.34, 35.09], [3.53, 2.33, 35.09], [2.41, 3.14, 33.09], [2.45, 5.55, 33.08], [1.24, 6.3, 31.12], [3.52, 2.32, 31.07], [6.56, 0.15, 52.84], [-0.04, 2.45, 53.53], [-0.96, 3.12, 51.34], [-0.96, 5.55, 51.22], [-2.08, 6.35, 49.21], [0.11, 2.35, 49.25], [-0.98, 3.13, 47.21], [-0.96, 5.55, 47.21], [-2.07, 6.34, 45.19], [0.13, 2.33, 45.19], [-0.98, 3.13, 43.17], [-0.96, 5.55, 43.17], [-2.07, 6.34, 41.15], [0.13, 2.33, 41.15], [-0.98, 3.13, 39.13], [-0.96, 5.55, 39.13], [-2.07, 6.34, 37.11], [0.13, 2.33, 37.11], [-0.98, 3.13, 35.09], [-0.96, 5.55, 35.1], [-2.04, 6.32, 33.05], [0.13, 2.32, 33.07], [-1.02, 3.25, 31.14], [-1.05, 5.63, 30.96]], "largest_force_eV_per_A": 0.075}, "run_times": ["structure search with the learned potential PET-MAD and D3 (96 atoms): 122 s on 16 vCPUs (AMD EPYC).", "r²SCAN+rVV10 potentials and edges of a bulk crystal in our DFT code, 2 runs (2 to 8 atoms): 7 to 9 s each on 16 vCPUs (AMD EPYC, Intel Xeon).", "HSE06 band edges of a bulk crystal in our DFT code, 2 runs (2 to 8 atoms): 11 to 14 s each on 16 vCPUs (AMD EPYC, Intel Xeon).", "r²SCAN+rVV10 relaxation of a slab in our DFT code, 3 runs (48 to 96 atoms): 51 to 179 s each on 16 vCPUs (AMD EPYC).", "r²SCAN+rVV10 single point of a slab in our DFT code, 3 runs (48 to 96 atoms): 39 to 166 s each on 16 vCPUs (AMD EPYC, Intel Xeon)."]}